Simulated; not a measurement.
{"property": "local vibrational modes of a defect", "host": "α-quartz SiO₂", "formula": "SiO2", "defect": "Al on a site of Si paired with a vacancy of O", "symbol": "Al_Si–v_O", "charge": "+1", "space_group_of_the_host": "P3_221", "series": ["Local modes of Al on a site of Si paired with another defect, in α-quartz SiO₂", "Local modes of Al_Si–v_O in α-quartz SiO₂, by charge", "Local modes of Al_Si–v_O(+1) across hosts"], "method": "Every value is calculated by DFT, and not measured, in the plane-wave PAW program VASP 6.6.1, and is in the meta-GGA r²SCAN unless it's under another method's name. The cell has 72 sites, on the lattice of r²SCAN in our DFT code, with one mean-value k-point, a cutoff of 500 eV and the PAW files Al, O_GW_new and Si. Its charge has a uniform background, and its forces no correction for that. Each run began with a rough one in PBEsol, from neutral atoms, whose mismatch in charge can set off a BRMIX warning there. The form and spin that it starts from were the lowest at this charge in HSE06, in a search of many sites, shapes and spins in our DFT code, on an earlier build, in which this charge is stable for some Fermi levels. That leaves out states whose carrier spreads into the host's bands. Such a search misses a lower form in about 4% of cases. r²SCAN relaxed that start, and moved the light atom (Al#1) by ±0.02 Å along three axes. The other force constants began as the perfect supercell's in r²SCAN, with guessed springs for new bonds. Those that a local mode needs were then calculated, by further moves along it, until at least 95% of it lay along calculated moves. That analysis is by our own code. To compare methods, the screened hybrid HSE06 and the GGAs PBEsol and RPBE were each set to relax the defect in that cell, and to move one light atom there along its stiffest axis. All keep that one lattice. Each method's own would change its values. There is no dispersion term, spin–orbit coupling, temperature or zero-point expansion of the lattice.", "lab_check": "For modes of heavier atoms, r²SCAN passed a check against 45 measured lines in semiconductors, with none in an oxide. It found no mode for one. Its harmonic values of the rest were 2.0% off on average and 9% at worst, and its changes between defects in one host were 8% off, with the right sign in 269 of the 270 that were over 3%. HSE06 was about 2% off, and PBEsol and RPBE 3 to 4% too low. Over both H and heavier atoms, 45 isotope shifts were 4.6% off. Most of the measured lines were read in abstracts, reviews and tables, and no mode in a gap of the host's bands was among them.", "known_error": "In 95 defects in oxides, nitrides and other crystals with wide gaps, a cell of about twice this size changed local modes by 0.5% on average and 2.6% at most, but for one that relaxed otherwise. A 2×2×2 k-mesh changed those of about 120 defects by 0.2% on average and 3% at most. Harder PAW files at 950 eV changed 115 defects' modes by 0.5% on average and 7% at most. Moving every atom changed three defects' by at most 0.2%. A mode near a band's edge can count as local in one cell and not in another, and one can be missed if it's weakly localised, above all in a gap, or if it lies mostly on a displaced neighbour. Under 1,000 cm⁻¹ HSE06's values, which come from its forces, are now and then rough. ", "definitions": "A local mode here lies outside the perfect crystal's phonon bands (over 1% above their top, or in a gap and 2.5% clear of them), and has at least 30% of its kinetic energy on the light atoms and their neighbours. The defect's other atoms may have modes of their own, which are given apart, and only where they were calculated and lie over 2% above the bands. The point group is that of the atoms within about 3 Å of the defect, to 0.05 Å. Modes that it makes degenerate are given as one, at their mean, since the cell's shape and its k-points can split them, and can lower the point group too. Wavenumbers are harmonic unless they're called anharmonic, and are for each element's commonest isotope. Whether a mode shows in infrared absorption or Raman scattering isn't calculated. A light atom's force constants and own wavenumbers are with every other atom held, along its three principal axes, and aren't lines of a spectrum. Its quartiles are those of the wavenumbers among which its kinetic energy along that axis is shared once all atoms move. Inside the host's bands these are rough, since they rest mostly on the perfect crystal's force constants, and are no sharp lines. A small v is a vacancy.", "structure_in_r²SCAN": {"shape": "One Si lies between the sites, with 4 O at 1.58 to 1.83 Å. One Al lies 0.47 Å from a 4-fold site of Si, with 3 O at 1.66 to 1.68 Å. A 2-fold site of O is empty, 3.03 Å from the Si and 2.08 Å from the Al. A 4-fold site of Si is empty, 1.42 Å from the Si and 3.51 Å from the Al. The two empty sites are 1.62 Å apart. Those two atoms are 4.88 Å apart.", "point_group": "C1", "atoms_Å": {"Al#1": "0.000 0.000 0.000", "O#2": "-1.206 -0.013 1.147", "O#3": "-0.192 -0.713 -1.510", "O#4": "1.481 0.665 0.447", "Si#5": "-2.495 3.000 -2.936"}, "largest_force_left_eV/Å": 0.004}, "electrons_in_r²SCAN": {"net_spin_μB": 0, "least_gap_within_one_spin_at_the_k_point_eV": 6.41, "energies_of_other_net_spins_above_it_unrelaxed_eV": {"2 μB": 6.31}}, "top_of_the_host's_phonon_bands_in_r²SCAN": "1226 cm⁻¹, from the force constants of a perfect cell of 144 sites. Those lack the long-range field of the longest longitudinal optical waves, which may lie higher, or in a gap. Without that field a gap among the optical bands can also close, and a mode in it then isn't listed.", "local_modes": "In r²SCAN none was found about Al#1, whose motion is shared among the host's own modes, or only weakly localised.", "light_atoms_in_r²SCAN": [{"atom": "Al#1", "neighbours_Å": {"O#2": 1.665, "O#3": 1.681, "O#4": 1.684}, "principal_axes": [{"axis": "-0.35 0.26 0.90", "force_constant_eV/Å²": 47.2, "own_wavenumber_cm⁻¹": 690, "quartiles_cm⁻¹": [290, 650, 820]}, {"axis": "0.89 0.38 0.24", "force_constant_eV/Å²": 43.4, "own_wavenumber_cm⁻¹": 662, "quartiles_cm⁻¹": [220, 610, 850]}, {"axis": "-0.28 0.89 -0.37", "force_constant_eV/Å²": 4.56, "own_wavenumber_cm⁻¹": 214, "quartiles_cm⁻¹": [140, 190, 220]}]}], "own_wavenumber_of_Al#1_along_its_stiffest_axis": {"by_method_cm⁻¹": {"r²SCAN": 690, "HSE06": 691, "PBEsol": 667, "RPBE": 662}, "methods'_range_as_%_of_their_mean": 4.3}, "bonds_by_method_Å": {"mean from Al#1 to O#2, O#3 and O#4": {"r²SCAN": 1.676, "HSE06": 1.672, "PBEsol": 1.686, "RPBE": 1.691}}, "host_crystal": {"primitive_cell_Å": ["4.9192 0.0000 0.0000", "-2.4596 4.2602 0.0000", "0.0000 0.0000 5.4160"], "supercell_matrices": {"72 sites": [[-1, -2, -1], [1, 2, -1], [2, 0, -1]]}}, "run_times": ["r²SCAN relaxation, force constants and local modes, in VASP, in the small cell (71 atoms): 3,947 s on 16 vCPUs (AMD EPYC).", "HSE06 relaxation and displacements, in VASP, in the small cell (71 atoms): 3,804 s on 16 vCPUs (AMD EPYC).", "PBEsol relaxation and displacements, in VASP, in the small cell (71 atoms): 283 s on 16 vCPUs (AMD EPYC).", "RPBE relaxation and displacements, in VASP, in the small cell (71 atoms): 450 s on 16 vCPUs (AMD EPYC).", "r²SCAN single point at another spin, in VASP, in the small cell (71 atoms): 149 s on 16 vCPUs (AMD EPYC)."]}